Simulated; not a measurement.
{"formula": "Y8NiCu2", "space_group": "C2/m", "property": "orbital make-up of the electronic states", "method": {"name": "r²SCAN, with Löwdin's projections of the states", "program": "our DFT code", "known_error": "In our tests on 61 crystals, our DFT code and VASP agreed within 0.05 eV on a centre and 1 point on a share nine times in ten, but another choice of orbitals often changes a share by 10 to 60% of itself, and typically moves a centre by 0.1 eV, or by 0.3 for an early metal's d and 0.7 for a metal's p."}, "notes": ["Our DFT code projects the states on free atoms' orbitals, made orthogonal by Löwdin's method, and our own script averages over energy, so counts and shares are approximate.", "A shell's centre is the mean energy of the middle 80% of its filled states, over all its element's atoms, and its marks are the means around their 10% and 90% points. Its count includes its share of the bonds, so a formally empty shell has one too.", "Energies are from the Fermi level, and states are counted down to −12 eV, or −17 for Y 4d. A shell may have gaps between its marks, so its centre is a mean and needn't be a level. Weight in a distant band can pull a mark far out, and the centre too.", "Densities of states are of both spins, and are converged to about 5%, except beside narrow peaks and in dips. Those at the Fermi level are averaged over about 0.1 eV, so beside a steep edge they take in its tail.", "The rest of the states lies in shells that aren't named, such as most elements' outer s, or in no orbital, as between the atoms. Most metals' empty p shells aren't projected on, so their neighbours' counts and shares take in part of that weight.", "The d shell of Y is wide enough to take in part of the neighbours' states, so its weight in the filled states and at the Fermi level can be too high.", "The remaining notes are on the crystal's structure and ground state.", "r²SCAN can give a metal moments that are too large, or that the real one lacks, and can choose the wrong order."], "caution": "The crystal's structure or ground state is in some doubt; see the notes after the results.", "structure": {"cell": {"a": 17.383, "b": 5.107, "c": 6.674, "beta": 106.64}, "sites": [["Y", "4i", 0.0891, 0, 0.4406], ["Y", "4i", 0.1673, 0, 0.9771], ["Y", "4i", 0.3002, 0, 0.6712], ["Y", "4i", 0.4655, 0, 0.2064], ["Ni", "2a", 0, 0, 0], ["Cu", "4i", 0.3147, 0, 0.2732]], "relaxed_in": "r²SCAN", "starting_structure": "a guess, made by putting other elements into a known structure and scaling its cell"}, "values": {"filled_shells": {"Y 4d": {"electrons_per_atom": 2.1, "centre_eV": -1.28, "lower_mark_eV": -3.2, "upper_mark_eV": -0.2}, "Ni 3d": {"electrons_per_atom": 8.8, "centre_eV": -2.02, "lower_mark_eV": -2.6, "upper_mark_eV": -1.3}, "Cu 3d": {"electrons_per_atom": 9.6, "centre_eV": -3.21, "lower_mark_eV": -3.3, "upper_mark_eV": -3.0}}, "states_at_the_fermi_level_per_eV_per_atom": 0.76, "mean_states_per_eV_per_atom_in_ranges_from_the_fermi_level": {"−1.5 to 0 eV": 0.88, "−0.3 to 0 eV": 0.93, "0 to 0.3 eV": 0.62, "0 to 1.5 eV": 1.03}, "shares_at_the_fermi_level_percent": {"Y 4d": 74, "Ni 3d": 5, "Cu 3d": 2, "the rest": 20}, "states_at_the_fermi_level_per_eV_per_atom_of_its_element": {"Y 4d": 0.77, "Ni 3d": 0.39, "Cu 3d": 0.076}}, "ground_state": {"method": "r²SCAN", "program": "our DFT code", "energy_above_hull_meV_per_atom": 51, "magnetic_order": "antiferromagnetic", "kind_of_order_is_decided_in_this_method": false}, "notes_on_the_results": {"notes": ["Within 1.5 eV of the Fermi level the density of states, per eV and atom and averaged over about 0.1 eV, is highest (1.41) at the upper end of that range. Within 1.5 eV of the Fermi level it is lowest (0.54) at −1.30 eV.", "The remaining notes are on the crystal's structure and ground state.", "The magnetic order is undecided, since the lowest states are too close to rank with confidence."]}, "run_times": {"this_property": ["Our DFT code, r²SCAN single point with density of states (22 atoms, 126 k-points, 520-point k-mesh for the density of states, spin-polarised): 14 min on 32 vCPUs (Intel Xeon).", "Our DFT code, r²SCAN single point with density of states (22 atoms, 352 k-points, 520-point k-mesh for the density of states, spin-polarised): 13 min on 16 vCPUs (AMD EPYC).", "Together these used 11 vCPU-hours."]}}